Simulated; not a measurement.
{"formula": "Ba4Zn3F14", "space_group": "P-62m", "property": "Bader charges", "method": {"name": "r²SCAN, with Bader's analysis of the density", "program": "our DFT code", "known_error": "In our tests on over 100 crystals, our DFT code's and VASP's mean charges of an element differed by 0.01 e in the median, and by about 0.3 e at most, in perchlorates, where our DFT code's match a calculation with all the electrons."}, "notes": ["Sites are numbered by element in the order of the structure's list, and are given only where an element's atoms differ by 0.05 e or more.", "A Bader charge is not an oxidation state: in a salt it's usually smaller, and in an alloy it also counts how the atoms share the space.", "Our own script averages the atoms' charges, and gives any maximum of the density on a bond between two like atoms of a non-metal or metalloid to those atoms.", "The remaining notes are on the crystal's structure and ground state.", "The gap of a halide in r²SCAN is typically 25 to 35% too narrow, by our tests."], "values": {"mean_charges_e": {"Ba": 1.73, "Zn": 1.5, "F": -0.81}, "charges_of_unlike_sites_e": {"F1": -0.78, "F2": -0.85, "F3": -0.81, "F4": -0.81}, "mean_basin_volumes_Å3": {"Ba": 22.9, "Zn": 9.4, "F": 14.5}}, "structure": {"cell": {"a": 7.09, "c": 7.428}, "sites": [["Ba", "2c", "1/3", "2/3", 0], ["Ba", "2e", 0, 0, 0.2431], ["Zn", "3g", 0.4729, 0, 0.5], ["F", "2d", "1/3", "2/3", 0.5], ["F", "3f", 0.73, 0, 0], ["F", "3g", 0.7503, 0, 0.5], ["F", "6i", 0.3947, 0, 0.2477]], "relaxed_in": "r²SCAN", "starting_structure": "a guess, made by putting other elements into another crystal's structure, and relaxing or resizing it with learned potentials"}, "ground_state": {"method": "r²SCAN", "program": "our DFT code", "energy_above_hull_meV_per_atom": 16, "magnetic_order": "none"}, "run_times": {"this_property": ["Our DFT code, r²SCAN single point with Bader charges (21 atoms, 135 k-points): 33 s on 4 vCPUs (AMD EPYC)."]}}